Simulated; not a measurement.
{"series": "Reactions with SiCl4 in the gas: exchange of ligands, by its Si–Cl, at a precursor's dmap", "what_changes": "the precursor, which may be a fragment of one or the product of its earlier exchanges, and may never have been made", "about": "These values are gathered from the members' own records, and the series may have further members that aren't given here. A pair of members is compared in the methods that have both. The methods disagree on it if two put it in opposite orders, each by more than any stated margin, and it's otherwise too close to tell if one is within that margin. Signs are counted likewise. A percentage is null where the mean size is within the margin. Agreement between methods doesn't show that they're right.", "quantities": [{"quantity": "the reaction's enthalpy at 298 K, in kJ/mol", "methods_and_checks": ["Single points in def2-TZVPD in PySCF, on ωB97X-D3(BJ) structures (or in a few cases ωB97X-V's) that the learned potential OrbMol-v2 proposed, with harmonic thermal terms. Each is one reaction of free molecules in the gas, which was listed by rule, and the pair may react faster in another way. Against measurements on small molecules, ωB97M-V missed three of our five marks. Its reaction enthalpies are off by 7 kJ/mol on average (8%) in 27 cases with no transition metal, which passed, and by 20 (24%) in 14 with one, which missed. Its 16 rates of abstraction are off threefold on average, which passed. Its 12 other rates are off twentyfold, and their changes between like cases by 106%, which missed. The worst are its only two of transition metals: Ti(NMe2)4 with NH3 is ten million times too slow, for no known reason, and Fe(CO)4 with H2, which changes spin, 20,000 times too fast. Its 20 activation energies are off by 7 kJ/mol (42%), which missed. In that order CCSD(T), which lacks that Ti case, is off by 6%, 16%, elevenfold, eightfold and 21%. Four more cases have no calculated rate. Nearly all the rates are of silanes and germanes, and none is of Mo, W, Ru, Rh or Ir, nor of an exchange between centres, a silylation, an addition to an oxo or a transfer of O."], "members": [{"member": "Cu(dmap)2 + SiCl4 → Cu(dmap)Cl + SiCl3OCH(CH2N(CH3)2)(CH3) (dmap is 1-dimethylamino-2-propoxide, C5H12NO)", "note": "Its own record has doubts.", "ωB97M-V": -37.0, "PW6B95-D3(BJ)": -42.2, "PBE0-D3(BJ)": -37.3, "r²SCAN-D4": -28.1}, {"member": "Ni(dmap)2 + SiCl4 → Ni(dmap)Cl + SiCl3OCH(CH2N(CH3)2)(CH3) (dmap is 1-dimethylamino-2-propoxide, C5H12NO) (Ni(dmap)Cl as a triplet)", "note": "Its own record has doubts.", "ωB97M-V": -29.7, "PW6B95-D3(BJ)": -34.5, "PBE0-D3(BJ)": -37.3, "r²SCAN-D4": -12.9}], "agreement": {"margin": 4.0, "all methods": {"on_each_member's_sign": {"agree": 2, "disagree": 0}, "on_each_pair's_order": {"agree": 0, "disagree": 0, "too_close_to_tell": 1}}, "PW6B95-D3(BJ) against ωB97M-V": {"on_each_member's_sign": {"agree": 2, "disagree": 0}, "on_each_pair's_order": {"agree": 1, "disagree": 0}, "mean_difference": -5.0, "mean_absolute_difference_as_percent_of_the_mean_size": 15.0, "mean_absolute_difference_in_changes_between_members_as_percent_of_their_mean_size": 5.5}, "PBE0-D3(BJ) against ωB97M-V": {"on_each_member's_sign": {"agree": 2, "disagree": 0}, "on_each_pair's_order": {"agree": 0, "disagree": 0, "too_close_to_tell": 1}, "mean_difference": -3.95, "mean_absolute_difference_as_percent_of_the_mean_size": 11.8, "mean_absolute_difference_in_changes_between_members_as_percent_of_their_mean_size": 100.0}, "r²SCAN-D4 against ωB97M-V": {"on_each_member's_sign": {"agree": 2, "disagree": 0}, "on_each_pair's_order": {"agree": 1, "disagree": 0}, "mean_difference": 12.8, "mean_absolute_difference_as_percent_of_the_mean_size": 38.5, "mean_absolute_difference_in_changes_between_members_as_percent_of_their_mean_size": 108.2}}}]}